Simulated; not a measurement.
{"formula": "Sr2RhIrO6", "space_group": "C2/m", "property": "Bader charges", "method": {"name": "r²SCAN, with Bader's analysis of the density", "program": "our DFT code", "known_error": "In our tests on over 100 crystals, our DFT code's and VASP's mean charges of an element differed by 0.01 e in the median, and by about 0.3 e at most, in perchlorates, where our DFT code's match a calculation with all the electrons."}, "notes": ["A Bader charge is not an oxidation state: in a salt it's usually smaller, and in an alloy it also counts how the atoms share the space.", "Our own script averages the atoms' charges, and gives any maximum of the density on a bond between two like atoms of a non-metal or metalloid to those atoms.", "Electrons between the atoms, as in an electride, count as an atom's unless the density has a maximum there.", "The values leave out spin–orbit coupling.", "The remaining notes are on the crystal's structure and ground state.", "Without a U, r²SCAN can turn an insulating oxide or halide with moments into a metal.", "The magnetic orders were compared without spin–orbit coupling, which is strong on Rh and Ir, and can change which is lowest.", "r²SCAN can give a metal moments that are too large, or that the real one lacks, and can choose the wrong order."], "caution": "The crystal's structure or ground state is in some doubt; see the notes after the results.", "values": {"mean_charges_e": {"Sr": 1.6, "Rh": 1.47, "Ir": 1.78, "O": -1.08}, "mean_basin_volumes_Å3": {"Sr": 14.6, "Rh": 11.6, "Ir": 12.2, "O": 11.5}}, "structure": {"cell": {"a": 10.175, "b": 3.204, "c": 7.494, "beta": 90.21}, "sites": [["Sr", "4i", 0.2488, 0, 0.2451], ["Rh", "2a", 0, 0, 0], ["Ir", "2c", 0, 0, 0.5], ["O", "4i", 0.0649, 0, 0.7458], ["O", "4i", 0.3788, 0, 0.9543], ["O", "4i", 0.3807, 0, 0.546]], "relaxed_in": "r²SCAN", "starting_structure": "a guess, made by putting other elements into another crystal's structure, and relaxing or resizing it with learned potentials"}, "ground_state": {"method": "r²SCAN", "program": "our DFT code", "energy_above_hull_meV_per_atom": 0, "magnetic_order": "ferromagnetic", "kind_of_order_is_decided_in_this_method": false}, "notes_on_the_results": {"notes": ["The remaining notes are on the crystal's structure and ground state.", "The magnetic order is undecided, since the lowest states are too close to rank with confidence.", "Spin–orbit coupling takes the ground state's density of states at the Fermi level from 0.21 to 0.29 per eV per atom."]}, "run_times": {"this_property": ["Our DFT code, r²SCAN single point with Bader charges (10 atoms, 768 k-points, spin-polarised): 43 s on 16 vCPUs (AMD EPYC)."]}}